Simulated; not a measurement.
{"formula": "La5Sn3S", "space_group": "P6_3/mcm", "property": "orbital make-up of the electronic states", "method": {"name": "r²SCAN, with Löwdin's projections of the states", "program": "our DFT code", "known_error": "In our tests on 61 crystals, our DFT code and VASP agreed within 0.05 eV on a centre and 1 point on a share nine times in ten, but another choice of orbitals often changes a share by 10 to 60% of itself, and typically moves a centre by 0.1 eV, or by 0.3 for an early metal's d and 0.7 for a metal's p."}, "notes": ["Our DFT code projects the states on free atoms' orbitals, made orthogonal by Löwdin's method, and our own script averages over energy, so counts and shares are approximate.", "A shell's centre is the mean energy of the middle 80% of its filled states, over all its element's atoms, and its marks are the means around their 10% and 90% points. Its count includes its share of the bonds, so a formally empty shell has one too.", "Energies are from the Fermi level, and states are counted down to −12 eV, or −17 for La 5d, Sn 5s, Sn 5p and S 3p. A shell may have gaps between its marks, so its centre is a mean and needn't be a level. Weight in a distant band can pull a mark far out, and the centre too.", "Densities of states are of both spins, and are converged to about 5%, except beside narrow peaks and in dips. Those at the Fermi level are averaged over about 0.1 eV, so beside a steep edge they take in its tail.", "The rest of the states lies in shells that aren't named, such as most elements' outer s, or in no orbital, as between the atoms. Most metals' empty p shells aren't projected on, so their neighbours' counts and shares take in part of that weight.", "The d shell of La is wide enough to take in part of the neighbours' states, so its weight in the filled states and at the Fermi level can be too high.", "The f shell of La is empty in the free atom, so its count is mixed in from other states, and its weight in the filled states and at the Fermi level depends much on the projection.", "These states are calculated without spin–orbit coupling, which would split Sn 5p."], "caution": "The crystal's structure or ground state is in some doubt; see the notes after the results.", "structure": {"cell": {"a": 9.593, "c": 7.131}, "sites": [["La", "4d", "1/3", "2/3", 0], ["La", "6g", 0.2452, 0, 0.25], ["Sn", "6g", 0.6042, 0, 0.25], ["S", "2b", 0, 0, 0]], "relaxed_in": "r²SCAN", "starting_structure": "a guess, made by putting other elements into another crystal's structure, and relaxing or resizing it with learned potentials"}, "values": {"filled_shells": {"La 5d": {"electrons_per_atom": 2.0, "centre_eV": -2.05, "lower_mark_eV": -6.1, "upper_mark_eV": -0.4}, "La 4f": {"electrons_per_atom": 0.1, "centre_eV": -1.52, "lower_mark_eV": -4.6, "upper_mark_eV": -0.5}, "Sn 5s": {"electrons_per_atom": 1.4, "centre_eV": -6.89, "lower_mark_eV": -7.3, "upper_mark_eV": -5.9}, "Sn 5p": {"electrons_per_atom": 3.0, "centre_eV": -1.5, "lower_mark_eV": -2.4, "upper_mark_eV": -0.7}, "S 3p": {"electrons_per_atom": 4.5, "centre_eV": -4.33, "lower_mark_eV": -4.9, "upper_mark_eV": -3.2}}, "states_at_the_fermi_level_per_eV_per_atom": 0.49, "mean_states_per_eV_per_atom_in_ranges_from_the_fermi_level": {"−1.5 to 0 eV": 0.78, "−0.3 to 0 eV": 0.34, "0 to 0.3 eV": 0.79, "0 to 1.5 eV": 0.93}, "shares_at_the_fermi_level_percent": {"La 5d": 82, "Sn 5p": 6, "La 4f": 6, "S 3p": 1, "the rest": 4}, "states_at_the_fermi_level_per_eV_per_atom_of_its_element": {"La 5d": 0.73, "La 4f": 0.051, "Sn 5s": 0.007, "Sn 5p": 0.092, "S 3p": 0.029}}, "ground_state": {"method": "r²SCAN", "program": "our DFT code", "energy_above_hull_meV_per_atom": 0, "magnetic_order": "ferromagnetic"}, "notes_on_the_results": {"notes": ["Within 1.5 eV of the Fermi level the density of states, per eV and atom and averaged over about 0.1 eV, is highest (2.29) at the upper end of that range. Within 1.5 eV of the Fermi level it is lowest (0.23) at −0.35 eV.", "The remaining notes are on the crystal's structure and ground state.", "DFT often gives a metal weak moments that the real one lacks, so this one's may not be real."]}, "run_times": {"this_property": ["Our DFT code, r²SCAN single point with density of states (18 atoms, 5×5×5 k-mesh, 576-point k-mesh for the density of states, spin-polarised): 2.3 min on 16 vCPUs (AMD EPYC)."]}}